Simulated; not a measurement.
{"material": "P6/mmm YSi₂(11-20) on P6₃/mmc MoTe₂(0001)", "family": "metals on semiconductors and insulators", "design": {"substrate": "MoTe2", "film": "YSi2 P6/mmm", "fit": 1}, "method": "One abrupt interface between two stoichiometric slabs in vacuum, at 0 K, with the film strained to the substrate. Indices are on the axes of each space group's standard setting. Each crystal was relaxed beforehand in r²SCAN+rVV10 in VASP. The learned potential PET-MAD ranked its faces and endings, and with D3 chose the arrangement, and but for magnetic metals and some other magnets set the film's thinning and inner displacements and each slab's far face, which DFT holds as they are. r²SCAN+rVV10 in our DFT code (PAW, 480 eV, dipole correction) relaxed up to 6 Å on each side of the interface, and the same atoms of each slab alone, for up to three pairs of endings. The values are those of the pair with the highest work of separation less the cost of its two cuts, which is the potential's less what the bare slabs gain in DFT. Band edges are those of the unstrained bulk crystals in HSE06, plus any spin–orbit shift from r²SCAN in VASP, lined up by the atoms' potentials in each slab's middle, and followed to the interface along any field there.", "check_against_measurements": {"summary": "The barriers were compared with published measurements on 249 pairs, whatever face was measured and with a pair's two barriers related by its measured gap, and were 0.45 eV off for electrons and 0.53 for holes (root mean square), with the largest misses on wide gaps. Their differences between two substrates under one metal beat predicting none, though for electrons only narrowly without the gaps of over 5 eV, but those between two metals on one substrate didn't: they were 0.44 eV off against 0.38, though 70% of those measured at 0.2 eV or more had the right sign. The works were compared with those of 62 pairs, mostly from liquid drops on ceramics or glass and then raised by 28% (the median by which the solid metals' calculated surface energies exceed their liquids' measured surface tensions), and were 0.76 J/m² too high on average, most of all on nitrides, SiC and diamond, and their differences were worse than predicting none (1.04 against 0.54 J/m²). The dipole is unchecked. Where two metals' barriers were calculated to differ by 0.65 eV or more, the measured difference was typically a third of that, so a ranking of metals is the calculation's, and may not hold in real contacts. The 25 electron barriers that were calculated at 0.6 eV or less, with 1.5 eV or more for holes, were 0.5 eV too low on average. About a fifth of the library was added after this comparison: most of its magnets, ordered alloys and semimetals, every crystal of over 24 atoms, and those with Pr, Nd or a noble gas. Eleven electron barriers with those metals, seven of them Cr's, were then 0.77 eV off, or 0.43 without Cr on BN, which was 2.2 eV too low. Three more were stopped unfinished.", "properties": {"electron barrier": {"bar": "missed, with an error in a change of substrate of 0.63 eV, against a bar of 0.40 and 1.31 for predicting no change", "least_change_taken_as_resolved": "0.65 eV"}, "hole barrier": {"bar": "missed, with an error in a change of substrate of 0.80 eV, against a bar of 0.40 and 1.71 for predicting no change", "least_change_taken_as_resolved": "0.8 eV"}}, "failed": {"a barrier's change between two metals on one substrate": "an error of 0.44 eV, against a bar of 0.40 and 0.38 for predicting no change", "work of separation": "an error in a change of 1.04 J/m², against a bar of 0.45 and 0.54 for predicting no change"}}, "known_limit": "Against measurements of liquid metals on crystals with a gap, this method's works of separation did worse than predicting no change. They are those of ideal, clean faces, and can be many times the measured ones, above all on diamond, SiC and nitrides.", "warnings": ["Nothing tests how far the two crystals would react in time, or whether this interface could be grown. Other faces, endings or oxygen contents can give very different values."], "substrate": {"formula": "MoTe2", "space_group": "P6_3/mmc", "lattice_lengths_A": [3.546, 3.546, 14.239], "face": "(0001)", "cells_in_the_ending": 1, "outer_planes_before_relaxing": "Te, Mo at 1.8 Å", "on_the_relaxed_bare_face": "each element's outermost atom lies at a depth of 0.0 Å for Te and 1.8 Å for Mo", "hse06_gap_eV": 1.21, "r2scan_rvv10_gap_without_spin_orbit_coupling_eV": 0.9, "spin_orbit_coupling_included": true, "bare_ionisation_energy_eV": 5.14, "bare_electron_affinity_eV": 3.93}, "film": {"formula": "YSi2", "space_group": "P6/mmm", "lattice_lengths_A": [4.067, 4.067, 3.975], "face": "(11-20)", "cells_in_the_ending": 1, "outer_planes_before_relaxing": "YSi₂, YSi₂ at 2.0 Å", "on_the_relaxed_bare_face": "each element's outermost atom lies at a depth of 0.0 Å for Si and 0.2 Å for Y", "note": "The lattice lengths are the unstrained crystal's, and the bare levels the strained film's.", "bare_work_function_eV": 3.82}, "fit": "3 cells of YSi₂(11-20) on 8 of MoTe₂(0001), with [1-100] along [11-20], in 87.1 Å² and 150 atoms; the film is strained by +3.0% and +0.7% in the plane and −1.4% along its normal", "values": {"electron_barrier_eV": 0.21, "hole_barrier_eV": 1.0, "work_of_separation_J_per_m2": 0.45, "shortest_distance_across_A": 3.25, "interface_dipole_eV": -0.32}, "standard_errors": {}, "definitions": {"electron_barrier_eV": "The substrate's conduction edge less the Fermi level.", "hole_barrier_eV": "The Fermi level less the substrate's valence edge.", "work_of_separation_J_per_m2": "The energy to part the interface into two relaxed slabs, with the film still strained.", "shortest_distance_across_A": "The shortest distance between an atom of the substrate and one of the film.", "interface_dipole_eV": "How far joining raises the film's levels against the substrate's, from where a common vacuum level puts them."}, "search": ["the learned potential PET-MAD, with D3's dispersion, relaxed 32 placings, and has a work of separation of 0.58 J/m² for this one", "MoTe₂ ends, before relaxing and in one cell of its face, in Te, Mo at 1.8 Å", "YSi₂ ends, before relaxing and in one cell of its face, in YSi₂, YSi₂ at 2.0 Å"], "other_endings": [], "bonding": "shortest distance across 3.25 Å (Si–Te, the film's atom first); contacts within 1.17 times their covalent radii and 0.7 Å of both atoms' shortest: Y–Te 3.4 per nm² at 3.38–3.50 Å", "structure": {"cell_A": [[7.092, 0.0, 0.0], [0.0, 12.283, 0.0], [0.0, 0.0, 51.2]], "symbols": "Te Mo Te Te Mo Te Te Mo Te Te Mo Te Te Mo Te Te Mo Te Te Mo Te Te Mo Te Te Mo Te Te Mo Te Te Mo Te Te Mo Te Te Mo Te Te Mo Te Te Mo Te Te Mo Te Te Mo Te Te Mo Te Te Mo Te Te Mo Te Te Mo Te Te Mo Te Te Mo Te Te Mo Te Te Mo Te Te Mo Te Te Mo Te Te Mo Te Te Mo Te Te Mo Te Te Mo Te Te Mo Te Y Si Si Y Si Si Y Si Si Y Si Si Y Si Si Y Si Si Y Si Si Y Si Si Y Si Si Y Si Si Y Si Si Y Si Si Y Si Si Y Si Si Y Si Si Y Si Si Y Si Si Y Si Si", "substrate_atoms": 96, "positions_from_the_learned_potential_A": [[1.77, 1.02, 6.59], [7.08, 2.05, 8.38], [1.77, 1.02, 10.18], [0.0, 2.05, 13.66], [1.77, 1.02, 15.45], [0.0, 2.05, 17.25], [1.77, 1.02, 20.78], [0.0, 2.05, 22.57], [1.77, 1.02, 24.37], [7.08, 2.0, 27.86], [1.76, 1.02, 29.69], [0.01, 2.09, 31.47], [5.31, 1.02, 6.59], [3.54, 2.05, 8.38], [5.31, 1.02, 10.18], [3.55, 2.05, 13.66], [5.32, 1.02, 15.45], [3.55, 2.05, 17.25], [5.32, 1.02, 20.78], [3.55, 2.05, 22.57], [5.32, 1.02, 24.37], [3.54, 2.0, 27.87], [5.32, 1.01, 29.69], [3.54, 2.07, 31.44], [3.54, 4.09, 6.59], [1.77, 5.12, 8.38], [3.54, 4.09, 10.18], [1.77, 5.12, 13.66], [3.55, 4.09, 15.45], [1.77, 5.12, 17.25], [3.55, 4.09, 20.78], [1.77, 5.12, 22.57], [3.55, 4.09, 24.37], [1.74, 5.11, 27.8], [3.5, 4.08, 29.6], [1.72, 5.09, 31.39], [1.77, 7.17, 6.59], [7.08, 8.19, 8.38], [1.77, 7.16, 10.18], [0.0, 8.19, 13.66], [1.77, 7.17, 15.45], [0.0, 8.19, 17.25], [1.77, 7.17, 20.78], [0.0, 8.19, 22.57], [1.77, 7.17, 24.37], [7.08, 8.2, 27.85], [1.76, 7.14, 29.62], [0.01, 8.11, 31.46], [7.09, 4.09, 6.59], [5.31, 5.12, 8.38], [7.09, 4.09, 10.18], [5.32, 5.12, 13.66], [7.09, 4.09, 15.45], [5.32, 5.12, 17.25], [7.09, 4.09, 20.78], [5.32, 5.12, 22.57], [7.09, 4.09, 24.37], [5.28, 5.11, 27.81], [7.06, 4.08, 29.6], [5.27, 5.09, 31.37], [5.31, 7.17, 6.59], [3.54, 8.19, 8.38], [5.31, 7.16, 10.18], [3.55, 8.19, 13.66], [5.32, 7.17, 15.45], [3.55, 8.19, 17.25], [5.32, 7.17, 20.78], [3.55, 8.19, 22.57], [5.32, 7.17, 24.37], [3.54, 8.21, 27.86], [5.32, 7.15, 29.63], [3.54, 8.13, 31.43], [3.54, 10.24, 6.59], [1.77, 11.26, 8.38], [3.54, 10.24, 10.18], [1.77, 11.26, 13.66], [3.55, 10.24, 15.45], [1.77, 11.26, 17.25], [3.55, 10.24, 20.78], [1.77, 11.26, 22.57], [3.55, 10.24, 24.37], [1.74, 11.24, 27.91], [3.52, 10.22, 29.71], [1.73, 11.26, 31.5], [7.09, 10.24, 6.59], [5.31, 11.26, 8.38], [7.09, 10.24, 10.18], [5.32, 11.26, 13.66], [7.09, 10.24, 15.45], [5.32, 11.26, 17.25], [7.09, 10.24, 20.78], [5.32, 11.26, 22.57], [7.09, 10.24, 24.37], [5.3, 11.24, 27.92], [7.06, 10.2, 29.71], [5.29, 11.25, 31.5], [4.33, 7.13, 44.31], [2.02, 9.18, 44.6], [6.64, 9.17, 44.61], [0.78, 7.13, 42.59], [5.53, 9.18, 42.54], [3.12, 9.18, 42.54], [4.33, 7.13, 40.53], [1.94, 9.17, 40.54], [6.71, 9.18, 40.54], [0.79, 7.13, 38.57], [5.5, 9.18, 38.56], [3.16, 9.17, 38.57], [4.35, 7.13, 36.51], [1.97, 9.18, 36.58], [6.67, 9.2, 36.55], [0.77, 7.16, 34.68], [5.54, 9.21, 34.51], [3.09, 9.16, 34.53], [4.33, 11.23, 44.31], [2.02, 0.99, 44.6], [6.64, 0.98, 44.61], [0.78, 11.22, 42.59], [5.53, 0.99, 42.54], [3.12, 0.99, 42.54], [4.33, 11.22, 40.53], [1.94, 0.98, 40.54], [6.71, 0.99, 40.54], [0.78, 11.23, 38.57], [5.5, 0.99, 38.56], [3.16, 0.99, 38.57], [4.31, 11.22, 36.54], [1.98, 0.99, 36.57], [6.68, 0.98, 36.56], [0.83, 11.23, 34.67], [5.55, 0.95, 34.53], [3.1, 1.0, 34.52], [4.33, 3.04, 44.31], [2.02, 5.08, 44.6], [6.64, 5.08, 44.61], [0.78, 3.03, 42.59], [5.53, 5.08, 42.54], [3.12, 5.09, 42.54], [4.33, 3.04, 40.53], [1.94, 5.08, 40.54], [6.71, 5.09, 40.54], [0.79, 3.04, 38.57], [5.51, 5.08, 38.56], [3.16, 5.08, 38.56], [4.35, 3.04, 36.51], [2.01, 5.09, 36.54], [6.72, 5.09, 36.59], [0.77, 3.02, 34.68], [5.62, 5.09, 34.52], [3.15, 5.08, 34.51]], "relaxed_positions_A": [[1.77, 1.02, 6.59], [7.08, 2.05, 8.38], [1.77, 1.02, 10.18], [0.0, 2.05, 13.66], [1.77, 1.02, 15.45], [0.0, 2.05, 17.25], [1.77, 1.02, 20.78], [0.0, 2.05, 22.57], [1.77, 1.02, 24.37], [7.09, 2.0, 27.85], [1.77, 1.02, 29.67], [0.02, 2.11, 31.45], [5.31, 1.02, 6.59], [3.54, 2.05, 8.38], [5.31, 1.02, 10.18], [3.55, 2.05, 13.66], [5.32, 1.02, 15.45], [3.55, 2.05, 17.25], [5.32, 1.02, 20.78], [3.55, 2.05, 22.57], [5.32, 1.02, 24.37], [3.54, 1.99, 27.85], [5.33, 1.02, 29.68], [3.55, 2.08, 31.42], [3.54, 4.09, 6.59], [1.77, 5.12, 8.38], [3.54, 4.09, 10.18], [1.77, 5.12, 13.66], [3.55, 4.09, 15.45], [1.77, 5.12, 17.25], [3.55, 4.09, 20.78], [1.77, 5.12, 22.57], [3.55, 4.09, 24.37], [1.74, 5.11, 27.77], [3.5, 4.08, 29.57], [1.72, 5.11, 31.36], [1.77, 7.17, 6.59], [7.08, 8.19, 8.38], [1.77, 7.16, 10.18], [0.0, 8.19, 13.66], [1.77, 7.17, 15.45], [0.0, 8.19, 17.25], [1.77, 7.17, 20.78], [0.0, 8.19, 22.57], [1.77, 7.17, 24.37], [7.09, 8.21, 27.82], [1.78, 7.15, 29.58], [0.02, 8.11, 31.42], [7.09, 4.09, 6.59], [5.31, 5.12, 8.38], [7.09, 4.09, 10.18], [5.32, 5.12, 13.66], [7.09, 4.09, 15.45], [5.32, 5.12, 17.25], [7.09, 4.09, 20.78], [5.32, 5.12, 22.57], [7.09, 4.09, 24.37], [5.28, 5.11, 27.78], [7.06, 4.09, 29.57], [5.27, 5.1, 31.34], [5.31, 7.17, 6.59], [3.54, 8.19, 8.38], [5.31, 7.16, 10.18], [3.55, 8.19, 13.66], [5.32, 7.17, 15.45], [3.55, 8.19, 17.25], [5.32, 7.17, 20.78], [3.55, 8.19, 22.57], [5.32, 7.17, 24.37], [3.55, 8.22, 27.82], [5.32, 7.15, 29.59], [3.55, 8.13, 31.4], [3.54, 10.24, 6.59], [1.77, 11.26, 8.38], [3.54, 10.24, 10.18], [1.77, 11.26, 13.66], [3.55, 10.24, 15.45], [1.77, 11.26, 17.25], [3.55, 10.24, 20.78], [1.77, 11.26, 22.57], [3.55, 10.24, 24.37], [1.74, 11.24, 27.89], [3.52, 10.22, 29.68], [1.73, 11.25, 31.48], [7.09, 10.24, 6.59], [5.31, 11.26, 8.38], [7.09, 10.24, 10.18], [5.32, 11.26, 13.66], [7.09, 10.24, 15.45], [5.32, 11.26, 17.25], [7.09, 10.24, 20.78], [5.32, 11.26, 22.57], [7.09, 10.24, 24.37], [5.3, 11.25, 27.89], [7.06, 10.2, 29.68], [5.29, 11.25, 31.47], [4.33, 7.13, 44.36], [2.03, 9.18, 44.65], [6.64, 9.18, 44.65], [0.79, 7.13, 42.63], [5.54, 9.18, 42.58], [3.13, 9.18, 42.58], [4.33, 7.13, 40.57], [1.95, 9.18, 40.58], [6.72, 9.18, 40.58], [0.79, 7.13, 38.62], [5.51, 9.18, 38.61], [3.17, 9.17, 38.62], [4.35, 7.13, 36.56], [1.97, 9.19, 36.62], [6.69, 9.19, 36.59], [0.78, 7.16, 34.71], [5.53, 9.22, 34.58], [3.1, 9.18, 34.58], [4.33, 11.23, 44.36], [2.03, 0.99, 44.65], [6.64, 0.99, 44.65], [0.79, 11.23, 42.63], [5.54, 0.99, 42.58], [3.13, 1.0, 42.58], [4.33, 11.23, 40.57], [1.95, 0.99, 40.58], [6.72, 1.0, 40.58], [0.78, 11.23, 38.64], [5.5, 0.99, 38.61], [3.17, 1.0, 38.62], [4.32, 11.23, 36.61], [1.96, 0.99, 36.62], [6.69, 0.98, 36.6], [0.81, 11.24, 34.73], [5.53, 0.96, 34.59], [3.1, 0.99, 34.59], [4.33, 3.04, 44.36], [2.03, 5.09, 44.65], [6.64, 5.08, 44.65], [0.79, 3.04, 42.63], [5.54, 5.08, 42.58], [3.13, 5.09, 42.58], [4.33, 3.04, 40.57], [1.95, 5.08, 40.58], [6.72, 5.09, 40.58], [0.8, 3.04, 38.63], [5.49, 5.08, 38.61], [3.15, 5.09, 38.61], [4.35, 3.04, 36.57], [2.0, 5.09, 36.57], [6.73, 5.09, 36.63], [0.78, 3.01, 34.73], [5.63, 5.08, 34.57], [3.19, 5.09, 34.58]], "largest_force_eV_per_A": 0.016}, "run_times": ["structure search with the learned potential PET-MAD and D3 (150 atoms): 138 s on 16 vCPUs (AMD EPYC).", "r²SCAN+rVV10 potentials and edges of a bulk crystal in our DFT code (6 atoms): 4 s on 16 vCPUs (AMD EPYC).", "HSE06 band edges of a bulk crystal in our DFT code (6 atoms): 31 s on 16 vCPUs (Intel Xeon).", "r²SCAN+rVV10 relaxation of a slab in our DFT code, 3 runs (54 to 150 atoms): 32 to 604 s each on 16 vCPUs (Intel Xeon).", "r²SCAN+rVV10 single point of a slab in our DFT code (150 atoms): 312 s on 60 vCPUs (AMD EPYC).", "r²SCAN+rVV10 single point of a slab in our DFT code, 2 runs (54 to 96 atoms): 79 to 266 s each on 16 vCPUs (Intel Xeon)."]}